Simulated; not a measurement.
{"formula": "La6MgSn2S14", "space_group": "P3", "property": "elastic stiffness", "method": {"name": "r²SCAN, from the stresses under strains of about 1% with the atoms relaxed, at 0 K", "program": "dft", "known_error": "In our tests of r²SCAN on semiconductors and insulators without moments, the bulk modulus was typically 6% from the measured one (167 crystals), and the shear modulus 4%, mostly too high (57)."}, "notes": ["The constants are the independent ones, in Voigt's notation, with x along a and y in the plane of a and b.", "The first three moduli are a polycrystal's, as Hill's means of Reuss's and Voigt's bounds, and they give the sound speeds and the Debye temperature. The hydrostatic bulk modulus is a single crystal's, in the limit of zero pressure. The minimum conductivity is Cahill's estimate of what vibrations alone would carry in the same solid fully disordered, at high temperature, and isn't the crystal's.", "An elastically stable crystal can still have unstable vibrations.", "The values leave out spin–orbit coupling.", "The remaining notes are on the crystal's structure and ground state.", "The gap in r²SCAN is typically 20 to 30% too narrow, by our tests."], "structure": {"cell": {"a": 10.38, "c": 6.04}, "sites": [["La", "3d", 0.1323, 0.3577, 0], ["La", "3d", 0.356, 0.2226, 0.4949], ["Mg", "1a", 0, 0, 0.7741], ["Sn", "1b", "1/3", "2/3", 0.4249], ["Sn", "1c", "2/3", "1/3", 0.9164], ["S", "1b", "1/3", "2/3", 0.8137], ["S", "1c", "2/3", "1/3", 0.3061], ["S", "3d", 0.0928, 0.5782, 0.2589], ["S", "3d", 0.0944, 0.2452, 0.5405], ["S", "3d", 0.2456, 0.1537, 0.0111], ["S", "3d", 0.5164, 0.0923, 0.7523]], "relaxed_in": "r²SCAN", "starting_structure": "a guess, made by putting other elements into another crystal's structure, and relaxing or resizing it with learned potentials"}, "values": {"bulk_modulus_GPa": 59.3, "shear_modulus_GPa": 28.8, "young_modulus_GPa": 74.3, "poisson_ratio": 0.29, "elastically_stable": true, "elastic_constants_GPa": {"C11": 102, "C12": 35.5, "C13": 48.0, "C33": 71.5, "C44": 36.2, "C14": -2.8, "C15": 1.4}, "density_g_per_cm3": 4.55, "hydrostatic_bulk_modulus_GPa": 58.9, "bulk_modulus_bounds_GPa": [58.9, 59.7], "shear_modulus_bounds_GPa": [27.0, 30.6], "universal_anisotropy_index": 0.69, "bulk_over_shear_modulus": 2.06, "young_moduli_along_x_y_z_GPa": [68.9, 68.9, 37.9], "linear_compressibilities_along_x_y_z_per_TPa": [4.52, 4.52, 7.91], "longitudinal_sound_speed_km_per_s": 4.63, "transverse_sound_speed_km_per_s": 2.52, "mean_sound_speed_km_per_s": 2.81, "debye_temperature_K": 288, "minimum_lattice_thermal_conductivity_W_per_m_K": 0.64}, "ground_state": {"method": "r²SCAN", "program": "dft", "energy_above_hull_meV_per_atom": 0, "magnetic_order": "none"}, "run_times": {"this_property": ["r²SCAN relaxation in a fixed cell for the elastic constants, 5 runs (23 atoms, 36 k-points): from 20 s (3 steps) to 79 s (5 steps) on 16 vCPUs (AMD EPYC), summing to 5.1 min."]}}